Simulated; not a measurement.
{"series": "Pairs of N on a site of O with a defect on a site of O in polar orthorhombic HfO2, at the charge +3", "what_changes": "the partner", "about": "These values are gathered from the members' own records, and the series may have further members that aren't given here. A pair of members is compared in the methods that have both. The methods disagree on it if two put it in opposite orders, each by more than any stated margin, and it's otherwise too close to tell if one is within that margin. Signs are counted likewise. A percentage is null where the mean size is within the margin. Agreement between methods doesn't show that they're right.", "quantities": [{"quantity": "the relaxation volume with the Fermi level tied to the conduction band's edge, in Å³", "methods_and_checks": ["Plane-wave PAW DFT, from supercells' stresses, with each method on its own lattice. Against measurements, and as a share of their mean size, HSE06 missed the volumes of 12 dopants in Si, Ge, GaAs and diamond by 20% on average, the pressure shifts of 16 levels in Si, Ge, GaAs and InP by 19%, and the traceless dipoles of 6 defects in Si and diamond by 26%, with every clear sign right. Most of those levels' shifts are largely the band's own. No other host was checked, and so no oxide or nitride."], "members": [{"member": "C on a site of O", "HSE06": 11.9, "DD-r²SCAN": 12.3, "r²SCAN": 12.5}, {"member": "N on a site of O", "HSE06": 16.3, "DD-r²SCAN": 16.5, "r²SCAN": 16.7}], "agreement": {"margin": 0.7, "all methods": {"on_each_member's_sign": {"agree": 2, "disagree": 0}, "on_each_pair's_order": {"agree": 1, "disagree": 0}}, "DD-r²SCAN against HSE06": {"on_each_member's_sign": {"agree": 2, "disagree": 0}, "on_each_pair's_order": {"agree": 1, "disagree": 0}, "mean_difference": 0.3, "mean_absolute_difference_as_percent_of_the_mean_size": 2.1, "mean_absolute_difference_in_changes_between_members_as_percent_of_their_mean_size": 4.5}, "r²SCAN against HSE06": {"on_each_member's_sign": {"agree": 2, "disagree": 0}, "on_each_pair's_order": {"agree": 1, "disagree": 0}, "mean_difference": 0.5, "mean_absolute_difference_as_percent_of_the_mean_size": 3.5, "mean_absolute_difference_in_changes_between_members_as_percent_of_their_mean_size": 4.5}}}]}